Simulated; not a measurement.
{"material": "Pnma YFeO₃(001) on R3c BiFeO₃(11-20)", "family": "junctions of semiconductors and insulators", "design": {"substrate": "BiFeO3", "film": "YFeO3", "fit": 1}, "method": "One abrupt interface between two stoichiometric slabs in vacuum, at 0 K, with the film strained to the substrate. Indices are on the axes of each space group's standard setting. Each crystal was relaxed beforehand in r²SCAN+rVV10 in VASP. The learned potential PET-MAD ranked its faces and endings, and with D3 chose the arrangement, and but for magnetic metals and some other magnets set the film's thinning and inner displacements and each slab's far face, which DFT holds as they are. r²SCAN+rVV10 in our DFT code (PAW, 480 eV, dipole correction) relaxed up to 6 Å on each side of the interface, and the same atoms of each slab alone, for up to three pairs of endings. The values are those of the pair with the highest work of separation less the cost of its two cuts, which is the potential's less what the bare slabs gain in DFT. Band edges are those of the unstrained bulk crystals in HSE06, plus any spin–orbit shift from r²SCAN in VASP, lined up by the atoms' potentials in each slab's middle, and followed to the interface along any field there.", "check_against_measurements": {"summary": "The valence offsets were compared with published measurements on 103 pairs, whatever face was measured, and the conduction offsets on 40, many of them derived from measured gaps. They were 0.91 and 0.93 eV off (root mean square). Half of the valence offsets were within 0.38 eV, but 19 missed by over 1 eV, and the worst by 3.9 eV. Sorted afterwards, those with a face that is said to be made neutral by a partly filled plane, or with a warning of a field, did no better than predicting no change, and those with a gap of over 6 eV were about 1.2 eV off. The work and the dipole are unchecked. About a fifth of the library was added after this comparison: most of its magnets, ordered alloys and semimetals, every crystal of over 24 atoms, and those with Pr, Nd or a noble gas.", "properties": {"valence offset": {"bar": "missed, with a mean error in a change of 0.92 eV, against a bar of 0.35 and 1.76 for predicting no change", "least_change_taken_as_resolved": "0.95 eV"}, "conduction offset": {"bar": "missed, with a mean error in a change of 0.70 eV, against a bar of 0.35 and 1.42 for predicting no change", "least_change_taken_as_resolved": "0.95 eV"}}}, "known_limit": "Our DFT code often warns that a k-mesh, which is shifted off Γ, lacks the crystal's symmetry. For 107 bulk crystals with that warning, the HSE06 gaps were within 0.1 eV of VASP's. Its effect on the slabs is untested.", "warnings": ["HSE06 can miss a magnet's gap by over 1 eV. It makes those of iron(III)'s and chromium(III)'s oxides too wide, and those of manganese(II)'s compounds too narrow.", "Only one relative direction of the two magnets' spins was tried.", "Nothing tests how far the two crystals would react in time, or whether this interface could be grown. Other faces, endings or oxygen contents can give very different values."], "caution": "Some of these results are doubtful; see the notes after them.", "substrate": {"formula": "BiFeO3", "space_group": "R3c", "lattice_lengths_A": [5.558, 5.558, 13.717], "face": "(11-20)", "cells_in_the_ending": 1, "outer_planes_before_relaxing": "O, O at 0.4 Å, O at 1.1 Å, Bi₂Fe₂ at 1.5 Å (the cut goes through a plane of O₃, and leaves it partly filled, with O)", "on_the_relaxed_bare_face": "each element's outermost atom lies at a depth of 0.0 Å for O, 1.1 Å for Bi and 1.5 Å for Fe", "space_group_note": "The group is that without the spins. The cell was relaxed in a magnetic order of lower symmetry.", "hse06_gap_eV": 3.38, "r2scan_rvv10_gap_without_spin_orbit_coupling_eV": 1.89, "spin_orbit_coupling_included": false, "bare_ionisation_energy_eV": 7.32, "bare_electron_affinity_eV": 3.94}, "film": {"formula": "YFeO3", "space_group": "Pnma", "lattice_lengths_A": [5.588, 7.568, 5.253], "face": "(001)", "cells_in_the_ending": 1, "outer_planes_before_relaxing": "O₂, O at 0.4 Å, Y₂Fe₂ at 1.0 Å, O at 1.6 Å", "on_the_relaxed_bare_face": "each element's outermost atom lies at a depth of 0.0 Å for O, 0.7 Å for Y and 0.9 Å for Fe", "space_group_note": "The group is that without the spins. The cell was relaxed in a magnetic order of lower symmetry.", "note": "The lattice lengths are the unstrained crystal's, and the bare levels the strained film's.", "hse06_gap_eV": 3.63, "r2scan_rvv10_gap_without_spin_orbit_coupling_eV": 1.64, "spin_orbit_coupling_included": false, "bare_ionisation_energy_eV": 6.39, "bare_electron_affinity_eV": 2.76}, "fit": "1 cell of YFeO₃(001) on 1 of BiFeO₃(11-20), with [100] along [1-10-1], in 44.0 Å² and 160 atoms; the film is strained by +4.2% and −0.1% in the plane and −1.8% along its normal", "values": {"valence_offset_eV": 0.01, "conduction_offset_eV": 0.26, "work_of_separation_J_per_m2": 2.83, "shortest_distance_across_A": 1.93, "interface_dipole_eV": -0.92, "alignment": "between types I and II, as the two valence edges are nearly level"}, "standard_errors": {"work_of_separation_J_per_m2": 0.08, "valence_offset_eV": 0.1, "conduction_offset_eV": 0.1, "interface_dipole_eV": 0.05, "shortest_distance_across_A": 0.02}, "definitions": {"valence_offset_eV": "The film's valence edge less the substrate's.", "conduction_offset_eV": "The film's conduction edge less the substrate's.", "work_of_separation_J_per_m2": "The energy to part the interface into two relaxed slabs, with the film still strained.", "shortest_distance_across_A": "The shortest distance between an atom of the substrate and one of the film.", "interface_dipole_eV": "How far joining raises the film's levels against the substrate's, from where a common vacuum level puts them.", "standard_errors": "Rough allowances for tied endings, a field in a slab, charge in r²SCAN's bands or a semimetal's gap on the k-mesh. They aren't statistical, and leave out the method's own error."}, "search": ["the learned potential PET-MAD, with D3's dispersion, relaxed 48 placings of 3 pairs of endings, and has a work of separation of 2.97 J/m² for this one", "BiFeO₃ ends, before relaxing and in one cell of its face, in O, O at 0.4 Å, O at 1.1 Å, Bi₂Fe₂ at 1.5 Å (the cut goes through a plane of O₃, and leaves it partly filled, with O)", "YFeO₃ ends, before relaxing and in one cell of its face, in O₂, O at 0.4 Å, Y₂Fe₂ at 1.0 Å, O at 1.6 Å", "the potential has no spin, and was given Ga in place of Fe"], "other_endings": ["in the same DFT with BiFeO₃ ending in O₂, O at 0.9 Å, Bi₂Fe₂ at 1.3 Å, O at 1.7 Å (the cut goes through a plane of O₃, and leaves it partly filled, with O₂), which ranks 0.04 J/m² behind: valence offset −0.19 eV, conduction offset +0.07 eV, dipole −0.99 eV and work of separation 2.73 J/m², with a bare ionisation energy of 7.19 eV for BiFeO₃ and O–Fe nearest across (its joined cell's furthest atom, of O, moved 2.00 Å; less sure, for a rearranged joined cell)", "in the same DFT with BiFeO₃ ending in O, O at 0.4 Å, O at 1.3 Å, Bi₂Fe₂ at 1.7 Å (the cut goes through a plane of O₂, and leaves it partly filled, with O), which ranks 0.14 J/m² behind: valence offset −0.17 eV, conduction offset +0.08 eV, dipole −1.03 eV and work of separation 2.66 J/m², with a bare ionisation energy of 7.25 eV for BiFeO₃ and Fe–O nearest across (its joined cell's furthest atom, of O, moved 0.87 Å)", "another pair of endings ties with the first, in this ranking or in the potential's alone, so its values could have come first"], "bonding": "shortest distance across 1.93 Å (O–Fe, the film's atom first); contacts within 1.17 times their covalent radii and 0.7 Å of both atoms' shortest: O–Fe 4.5 per nm² at 1.93–1.94 Å, Fe–O 4.5 per nm² at 1.95–1.99 Å, O–Bi 2.3 per nm² at 2.28 Å, Y–O 6.8 per nm² at 2.31–2.93 Å", "magnetism": ["bulk BiFeO₃ is antiferromagnetic, with 4.0 µB on Fe, which came lowest from 6 collinear starts in VASP's r²SCAN before it was relaxed, by 89 meV for each magnetic atom; longer and non-collinear orders weren't tried, and the real crystal's may differ", "in our DFT code's spheres, which differ from VASP's, its magnetic atoms nearest the interface have 3.7 µB on Fe, against 3.5 to 3.7 µB on Fe at the bare face; inside the slab they have 3.7 µB on Fe", "BiFeO₃'s cells are counted as magnetic ones, and its slab's moments needn't cancel", "BiFeO₃'s edges leave out spin–orbit coupling", "bulk YFeO₃ is antiferromagnetic, with 4.0 µB on Fe, which came lowest from 4 collinear starts in VASP's r²SCAN before it was relaxed, by 82 meV for each magnetic atom; longer and non-collinear orders weren't tried, and the real crystal's may differ", "in our DFT code's spheres, which differ from VASP's, its magnetic atoms nearest the interface have 3.8 µB on Fe, against 3.6 µB on Fe at the bare face; inside the slab they have 3.8 µB on Fe", "YFeO₃'s cells are counted as magnetic ones, and its slab's moments needn't cancel", "YFeO₃'s edges leave out spin–orbit coupling", "with spins started as in the bulk, the joined cell has 0.0 µB, and its parts 0.0"], "moments_of_the_structures_atoms_bohr_magnetons": [-0.18, 0.09, -0.06, 0.0, -0.0, 3.6, -3.5, 0.11, -0.01, 0.07, 0.03, -0.06, -0.07, -0.0, 0.0, 3.69, -3.69, 0.06, 0.05, 0.06, -0.08, -0.06, -0.06, -0.0, 0.0, 3.73, -3.74, 0.07, 0.07, 0.07, -0.06, -0.06, -0.06, -0.0, 0.0, 3.74, -3.74, 0.06, 0.06, 0.06, -0.07, -0.07, -0.07, -0.0, 0.0, 3.73, -3.74, 0.06, 0.07, 0.07, -0.06, -0.07, -0.06, -0.0, 0.0, 3.72, -3.7, 0.07, 0.06, 0.07, -0.08, -0.08, -0.05, -0.0, -0.0, 3.73, -3.73, 0.04, 0.03, -0.03, -0.18, 0.18, 0.0, 0.0, 3.62, -3.62, 0.0, -0.01, 0.03, -0.03, -0.07, 0.06, 0.0, -0.0, -3.75, 3.76, -0.0, 0.0, -0.01, 0.0, 0.01, -0.01, -0.0, 0.0, 3.79, -3.78, 0.0, -0.0, 0.01, -0.01, -0.02, 0.01, 0.0, -0.0, -3.79, 3.78, -0.0, 0.0, -0.01, 0.01, 0.01, -0.01, -0.0, 0.0, 3.79, -3.79, 0.0, -0.0, 0.01, -0.01, -0.01, 0.01, 0.0, -0.0, -3.79, 3.78, -0.0, 0.0, -0.02, 0.02, 0.01, -0.01, -0.0, -0.0, 3.79, -3.79, 0.0, -0.0, 0.01, -0.01, -0.01, 0.0, -0.0, 0.0, -3.8, 3.77, -0.0, 0.0, -0.02, 0.02, 0.03, -0.02, 0.03, 0.0, 3.78, -3.76, -0.0, -0.01, 0.04, -0.06], "structure": {"cell_A": [[5.586, 0.0, 0.0], [0.056, 7.88, 0.0], [0.0, 0.0, 56.0]], "symbols": "O O O Bi Bi Fe Fe O O O O O O Bi Bi Fe Fe O O O O O O Bi Bi Fe Fe O O O O O O Bi Bi Fe Fe O O O O O O Bi Bi Fe Fe O O O O O O Bi Bi Fe Fe O O O O O O Bi Bi Fe Fe O O O O O O Y Fe Fe Y O O O O O O Y Fe Fe Y O O O O O O Y Fe Fe Y O O O O O O Y Fe Fe Y O O O O O O Y Fe Fe Y O O O O O O Y Fe Fe Y O O O O O O Y Fe Fe Y O O O O O O Y Fe Fe Y O O O O O O Y Fe Fe Y O O O", "substrate_atoms": 70, "positions_from_the_learned_potential_A": [[1.24, 6.65, 7.01], [1.95, 2.04, 7.36], [0.56, 4.12, 8.01], [2.81, 3.88, 8.26], [2.51, 0.03, 8.01], [0.45, 2.3, 8.62], [0.47, 5.92, 8.5], [0.59, 0.46, 8.93], [2.13, 5.9, 9.51], [4.46, 2.7, 9.6], [1.82, 2.82, 9.93], [4.9, 6.09, 9.94], [3.37, 0.31, 10.77], [0.01, 0.08, 11.15], [5.61, 4.1, 11.23], [3.13, 6.19, 11.09], [3.16, 2.2, 11.13], [3.43, 4.31, 11.55], [4.88, 2.17, 12.25], [1.76, 6.55, 12.41], [4.55, 6.59, 12.61], [2.11, 2.11, 12.76], [0.61, 4.24, 13.5], [2.86, 3.97, 13.89], [2.83, 0.03, 13.89], [0.33, 2.19, 13.89], [0.36, 6.13, 13.89], [0.58, 0.3, 14.27], [2.14, 6.05, 15.01], [4.52, 2.65, 15.16], [1.73, 2.65, 15.39], [4.93, 6.05, 15.54], [3.37, 0.3, 16.28], [0.04, 0.03, 16.66], [0.07, 3.97, 16.66], [3.15, 6.13, 16.66], [3.13, 2.19, 16.66], [3.4, 4.24, 17.05], [4.9, 2.11, 17.79], [1.76, 6.59, 17.94], [4.55, 6.59, 18.17], [2.11, 2.11, 18.32], [0.61, 4.24, 19.06], [2.86, 3.97, 19.44], [2.83, 0.03, 19.44], [0.33, 2.19, 19.44], [0.36, 6.13, 19.44], [0.58, 0.3, 19.83], [2.14, 6.05, 20.57], [4.54, 2.57, 20.75], [1.73, 2.61, 20.89], [4.94, 6.08, 21.08], [3.37, 0.28, 21.87], [0.05, 0.01, 22.19], [0.08, 3.92, 22.22], [3.17, 6.15, 22.19], [3.12, 2.17, 22.15], [3.37, 4.25, 22.45], [4.8, 2.19, 23.45], [1.73, 6.56, 23.44], [4.56, 6.53, 23.7], [2.01, 2.13, 23.7], [0.68, 4.24, 24.62], [2.96, 4.0, 24.79], [2.83, 0.08, 24.92], [0.39, 2.21, 24.99], [0.38, 6.15, 24.95], [0.62, 0.29, 25.42], [2.19, 5.92, 25.99], [1.95, 2.67, 26.22], [1.37, 2.01, 48.99], [1.41, 6.36, 48.99], [3.03, 4.17, 48.46], [0.25, 0.25, 48.28], [3.05, 6.13, 48.08], [3.02, 2.22, 48.08], [0.8, 4.17, 48.16], [3.49, 0.24, 47.86], [4.83, 2.61, 47.23], [4.85, 5.74, 47.24], [2.07, 2.6, 46.46], [2.09, 5.75, 46.46], [0.6, 0.24, 46.15], [3.57, 4.17, 45.8], [0.38, 6.14, 45.61], [0.36, 2.21, 45.61], [2.79, 0.24, 45.48], [0.15, 4.18, 45.09], [4.28, 1.73, 44.61], [4.32, 6.62, 44.61], [1.47, 1.78, 44.03], [1.5, 6.58, 44.03], [2.98, 4.18, 43.6], [5.57, 0.24, 43.16], [3.21, 6.15, 43.04], [3.18, 2.21, 43.04], [0.79, 4.18, 42.93], [3.38, 0.24, 42.49], [4.89, 2.64, 42.05], [4.91, 5.72, 42.06], [2.1, 2.64, 41.45], [2.12, 5.72, 41.45], [0.59, 0.24, 41.02], [3.58, 4.18, 40.57], [0.41, 6.15, 40.46], [0.39, 2.21, 40.46], [2.78, 0.24, 40.35], [0.18, 4.18, 39.91], [4.26, 1.78, 39.48], [4.3, 6.58, 39.47], [1.47, 1.78, 38.87], [1.5, 6.58, 38.87], [2.98, 4.18, 38.44], [5.57, 0.24, 37.99], [3.21, 6.15, 37.88], [3.18, 2.21, 37.88], [0.79, 4.18, 37.77], [3.38, 0.24, 37.33], [4.89, 2.64, 36.89], [4.91, 5.72, 36.9], [2.1, 2.64, 36.29], [2.12, 5.72, 36.29], [0.59, 0.24, 35.86], [3.58, 4.18, 35.41], [0.41, 6.15, 35.3], [0.39, 2.21, 35.3], [2.78, 0.24, 35.19], [0.18, 4.18, 34.75], [4.26, 1.78, 34.32], [4.3, 6.58, 34.31], [1.47, 1.78, 33.71], [1.5, 6.58, 33.71], [2.98, 4.18, 33.27], [5.57, 0.24, 32.83], [3.21, 6.15, 32.72], [3.18, 2.21, 32.72], [0.79, 4.18, 32.61], [3.38, 0.24, 32.17], [4.88, 2.65, 31.73], [4.89, 5.69, 31.73], [2.08, 2.67, 31.17], [2.1, 5.69, 31.17], [0.58, 0.23, 30.71], [3.58, 4.18, 30.3], [0.43, 6.15, 30.17], [0.4, 2.2, 30.17], [2.79, 0.24, 29.99], [0.2, 4.18, 29.62], [4.3, 1.79, 29.17], [4.34, 6.59, 29.17], [1.49, 1.74, 28.65], [1.53, 6.59, 28.61], [2.99, 4.22, 28.13], [0.01, 0.23, 27.69], [3.26, 6.12, 27.6], [3.2, 2.25, 27.62], [0.7, 4.21, 27.48], [3.34, 0.26, 27.18], [4.85, 2.57, 26.53], [5.01, 5.91, 26.61]], "relaxed_positions_A": [[1.24, 6.65, 7.01], [1.95, 2.04, 7.36], [0.56, 4.12, 8.01], [2.81, 3.88, 8.26], [2.51, 0.03, 8.01], [0.45, 2.3, 8.62], [0.47, 5.92, 8.5], [0.59, 0.46, 8.93], [2.13, 5.9, 9.51], [4.46, 2.7, 9.6], [1.82, 2.82, 9.93], [4.9, 6.09, 9.94], [3.37, 0.31, 10.77], [0.01, 0.08, 11.15], [5.61, 4.1, 11.23], [3.13, 6.19, 11.09], [3.16, 2.2, 11.13], [3.43, 4.31, 11.55], [4.88, 2.17, 12.25], [1.76, 6.55, 12.41], [4.55, 6.59, 12.61], [2.11, 2.11, 12.76], [0.61, 4.24, 13.5], [2.86, 3.97, 13.89], [2.83, 0.03, 13.89], [0.33, 2.19, 13.89], [0.36, 6.13, 13.89], [0.58, 0.3, 14.27], [2.14, 6.05, 15.01], [4.52, 2.65, 15.16], [1.73, 2.65, 15.39], [4.93, 6.05, 15.54], [3.37, 0.3, 16.28], [0.04, 0.03, 16.66], [0.07, 3.97, 16.66], [3.15, 6.13, 16.66], [3.13, 2.19, 16.66], [3.4, 4.24, 17.05], [4.9, 2.11, 17.79], [1.76, 6.59, 17.94], [4.55, 6.59, 18.17], [2.11, 2.11, 18.32], [0.61, 4.24, 19.06], [2.86, 3.97, 19.44], [2.83, 0.03, 19.44], [0.33, 2.19, 19.44], [0.36, 6.13, 19.44], [0.58, 0.3, 19.83], [2.14, 6.05, 20.57], [4.53, 2.61, 20.72], [1.72, 2.65, 20.91], [4.96, 6.06, 21.11], [3.37, 0.29, 21.82], [0.05, 0.01, 22.2], [0.06, 3.93, 22.22], [3.14, 6.16, 22.21], [3.11, 2.17, 22.18], [3.37, 4.26, 22.48], [4.81, 2.16, 23.44], [1.7, 6.59, 23.44], [4.54, 6.58, 23.73], [2.01, 2.08, 23.74], [0.68, 4.25, 24.59], [2.93, 4.02, 24.82], [2.81, 0.08, 24.96], [0.36, 2.21, 25.02], [0.35, 6.15, 24.99], [0.62, 0.29, 25.5], [2.2, 5.89, 26.0], [1.95, 2.71, 26.27], [1.38, 2.01, 49.08], [1.42, 6.36, 49.08], [3.03, 4.17, 48.55], [0.26, 0.25, 48.37], [3.06, 6.13, 48.17], [3.03, 2.22, 48.17], [0.8, 4.18, 48.24], [3.5, 0.24, 47.94], [4.84, 2.61, 47.32], [4.85, 5.74, 47.33], [2.07, 2.6, 46.55], [2.09, 5.76, 46.55], [0.61, 0.24, 46.24], [3.57, 4.17, 45.89], [0.39, 6.14, 45.69], [0.36, 2.22, 45.69], [2.79, 0.24, 45.57], [0.16, 4.18, 45.18], [4.29, 1.73, 44.7], [4.33, 6.62, 44.7], [1.47, 1.78, 44.12], [1.51, 6.58, 44.12], [2.98, 4.18, 43.68], [5.57, 0.24, 43.24], [3.21, 6.15, 43.13], [3.18, 2.21, 43.13], [0.79, 4.18, 43.02], [3.39, 0.24, 42.57], [4.89, 2.64, 42.14], [4.92, 5.72, 42.14], [2.1, 2.64, 41.54], [2.12, 5.72, 41.54], [0.59, 0.24, 41.1], [3.59, 4.18, 40.66], [0.42, 6.15, 40.55], [0.39, 2.21, 40.55], [2.78, 0.24, 40.44], [0.19, 4.18, 40.0], [4.27, 1.78, 39.56], [4.3, 6.58, 39.56], [1.47, 1.78, 38.95], [1.51, 6.58, 38.96], [2.98, 4.18, 38.52], [5.57, 0.24, 38.08], [3.21, 6.15, 37.97], [3.18, 2.21, 37.97], [0.79, 4.18, 37.86], [3.39, 0.24, 37.41], [4.89, 2.64, 36.98], [4.92, 5.72, 36.98], [2.1, 2.64, 36.38], [2.12, 5.72, 36.37], [0.59, 0.24, 35.94], [3.59, 4.18, 35.5], [0.42, 6.15, 35.39], [0.39, 2.21, 35.39], [2.78, 0.24, 35.28], [0.19, 4.18, 34.84], [4.27, 1.78, 34.4], [4.3, 6.58, 34.4], [1.47, 1.78, 33.79], [1.51, 6.58, 33.8], [2.98, 4.18, 33.36], [5.57, 0.24, 32.92], [3.21, 6.15, 32.81], [3.18, 2.21, 32.81], [0.79, 4.18, 32.69], [3.39, 0.24, 32.25], [4.88, 2.68, 31.81], [4.9, 5.67, 31.8], [2.09, 2.68, 31.22], [2.11, 5.68, 31.22], [0.61, 0.23, 30.81], [3.59, 4.18, 30.37], [0.43, 6.16, 30.23], [0.4, 2.2, 30.23], [2.79, 0.24, 30.08], [0.18, 4.18, 29.64], [4.3, 1.76, 29.24], [4.34, 6.63, 29.23], [1.5, 1.71, 28.68], [1.54, 6.61, 28.64], [2.98, 4.22, 28.21], [0.01, 0.23, 27.73], [3.27, 6.11, 27.66], [3.21, 2.25, 27.67], [0.71, 4.22, 27.52], [3.37, 0.26, 27.17], [4.85, 2.6, 26.58], [5.01, 5.89, 26.66]], "largest_force_eV_per_A": 0.04}, "notes_on_the_results": {"warnings": ["BiFeO₃'s bare levels, and so the dipole, are those of its partly filled plane, and may be far from a real surface's. So may the line-up, where the crystals hardly bond."]}, "run_times": ["structure search with the learned potential PET-MAD and D3 (160 atoms): 952 s on 16 vCPUs (AMD EPYC).", "r²SCAN+rVV10 potentials and edges of a bulk crystal in our DFT code, 2 runs (10 to 20 atoms): 20 to 40 s each on 16 vCPUs (AMD EPYC, Intel Xeon).", "HSE06 band edges of a bulk crystal in our DFT code, 2 runs (10 to 20 atoms): 21 to 28 s each on 16 vCPUs (AMD EPYC).", "r²SCAN+rVV10 relaxation of a slab in our DFT code, 7 runs (70 to 160 atoms): 229 to 1,432 s each on 16 vCPUs (Intel Xeon).", "r²SCAN+rVV10 single point of a slab in our DFT code, 3 runs (160 atoms): 272 to 411 s each on 60 vCPUs (Intel Xeon).", "r²SCAN+rVV10 single point of a slab in our DFT code, 4 runs (70 to 90 atoms): 135 to 563 s each on 16 vCPUs (Intel Xeon)."]}